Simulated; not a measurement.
{"material": "amorphous Ge₂₂Ga₁₃Si₉Se₅₆", "family": "chalcogenide glasses", "design": {"Ge": 22, "As": 0, "Sb": 0, "Si": 9, "Ga": 13, "chalcogens": {"Se": 100}}, "nominal_atomic_percent": {"Ge": 22, "Ga": 13, "Si": 9, "Se": 56.0}, "method": "One small cell of this glass, which a learned potential quenched from the melt. r²SCAN-D3 in the DFT code relaxed the atoms without spin, in a cell whose volume the potential had set, and HSE06 was run on the result. A gap lies between a cell's highest filled and lowest empty levels at Γ. The gap without tail states leaves about four orbitals per hundred atoms out of each band. The formation energy is from the elements' crystals, with no correction. The quench is many orders of magnitude faster than any real melt's, and the glass has no hydrogen or pores, so a deposited film may be denser or lighter. This composition may crystallise or unmix when it is really melted. In tests r²SCAN-D3 lowered the potential's resting cells by 20 to 75 meV/atom, so the potential's structures are approximate.", "check_against_measurements": "None of these values has been checked against measurements.", "atoms_in_the_cell": {"Ga": 10, "Ge": 17, "Se": 44, "Si": 7}, "shows_crystalline_order": false, "formation_energy_ev_per_atom": -0.324, "r2scan_gap_ev": 0.626, "r2scan_gap_without_tail_states_ev": 1.89, "hse06_gap_ev": 1.01, "hse06_gap_without_tail_states_ev": 2.344, "relaxation": {"converged": true, "steps": 29, "energy_change_ev": -3.56, "largest_force_left_ev_per_angstrom": 0.068}, "structure_from_the_learned_potential": {"cubic_cell_side_angstrom": 12.919, "positions_angstrom": {"Ga": [[9.178, 0.551, 10.454], [12.517, 12.125, 11.671], [4.258, 9.625, 12.473], [12.69, 5.994, 9.395], [0.415, 9.025, 8.893], [6.811, 10.56, 10.149], [3.411, 5.765, 10.398], [10.298, 9.365, 10.981], [10.191, 5.825, 3.928], [11.196, 6.321, 0.096]], "Ge": [[5.491, 0.426, 0.477], [6.878, 9.051, 6.428], [11.78, 12.182, 1.184], [8.309, 4.489, 1.586], [2.04, 11.933, 7.817], [9.308, 3.938, 8.078], [0.254, 1.433, 3.874], [8.945, 3.885, 10.809], [6.119, 0.486, 3.2], [0.721, 6.0, 3.441], [4.208, 2.728, 12.851], [10.594, 9.134, 2.347], [5.473, 7.246, 4.641], [2.025, 5.905, 12.43], [6.674, 0.511, 8.175], [2.651, 12.173, 10.419], [6.332, 3.866, 10.055]], "Se": [[7.632, 11.075, 7.953], [2.0, 1.311, 7.096], [11.679, 5.042, 2.124], [9.946, 3.771, 5.211], [9.736, 10.419, 5.188], [9.898, 2.107, 12.09], [6.794, 0.019, 10.867], [5.798, 4.562, 0.601], [9.113, 1.393, 8.128], [6.303, 4.105, 7.566], [0.982, 0.999, 10.972], [0.386, 10.313, 6.685], [8.456, 0.999, 3.732], [4.682, 7.594, 7.069], [11.17, 7.931, 9.115], [12.761, 5.045, 11.634], [11.727, 0.537, 5.551], [8.036, 9.03, 11.433], [5.271, 1.579, 5.267], [10.74, 11.619, 10.059], [8.26, 7.309, 7.473], [5.86, 6.394, 10.301], [0.881, 3.724, 4.791], [2.206, 8.183, 0.484], [3.574, 11.855, 0.241], [3.916, 11.292, 6.442], [1.886, 6.927, 8.68], [12.721, 10.594, 2.961], [12.085, 3.922, 8.158], [11.899, 1.554, 1.876], [3.49, 8.521, 3.878], [11.669, 8.689, 0.021], [11.946, 6.78, 5.386], [8.923, 5.841, 12.337], [9.418, 11.239, 1.401], [2.34, 0.28, 3.497], [1.088, 10.261, 10.925], [4.555, 9.709, 10.108], [2.383, 4.181, 1.269], [4.654, 4.912, 4.263], [8.23, 6.605, 2.909], [6.457, 11.031, 3.682], [5.818, 8.476, 0.921], [3.838, 3.241, 10.4]], "Si": [[8.633, 11.677, 3.556], [3.955, 7.639, 1.879], [11.969, 4.531, 5.957], [11.884, 11.271, 5.026], [6.313, 6.335, 8.037], [3.368, 0.389, 5.54], [4.225, 5.336, 2.098]]}}, "structure_relaxed_by_dft": {"cubic_cell_side_angstrom": 12.919, "positions_angstrom": {"Ga": [[8.869, 0.515, 10.501], [12.65, 12.231, 11.658], [4.221, 9.567, 12.404], [12.49, 6.281, 9.276], [0.339, 9.334, 8.739], [6.711, 10.382, 10.121], [2.95, 4.66, 9.475], [10.163, 9.45, 11.079], [9.995, 5.723, 3.822], [11.027, 6.165, 12.873]], "Ge": [[5.872, 0.107, 0.392], [7.165, 8.794, 6.459], [12.193, 12.138, 1.333], [8.129, 4.608, 1.512], [1.886, 12.817, 7.831], [8.842, 3.921, 7.974], [0.739, 1.634, 4.019], [8.725, 3.851, 10.676], [6.169, 0.235, 3.002], [0.64, 5.903, 3.038], [4.268, 2.149, 0.339], [10.875, 9.033, 2.358], [5.317, 7.122, 4.631], [2.177, 5.76, 12.135], [6.418, 0.333, 7.971], [2.787, 12.5, 10.591], [6.139, 3.84, 10.352]], "Se": [[7.579, 10.865, 7.93], [2.861, 2.102, 7.235], [11.469, 4.893, 1.949], [9.851, 3.599, 5.032], [10.045, 10.95, 5.197], [9.495, 2.128, 12.107], [6.556, 12.769, 10.809], [5.616, 4.362, 0.7], [8.828, 1.32, 8.165], [6.056, 4.046, 7.84], [0.995, 1.219, 11.264], [0.512, 9.752, 6.327], [8.512, 1.114, 2.946], [4.773, 7.753, 7.096], [11.067, 8.31, 9.087], [12.672, 5.14, 11.441], [12.7, 0.477, 5.888], [7.968, 9.094, 11.643], [6.11, 1.165, 5.455], [10.665, 11.744, 10.344], [8.153, 7.094, 8.087], [5.323, 6.173, 10.494], [0.758, 4.006, 4.848], [2.208, 8.079, 0.326], [3.585, 11.843, 0.144], [3.541, 11.64, 6.454], [1.608, 7.277, 8.636], [0.306, 10.677, 3.016], [11.837, 4.186, 8.152], [12.131, 1.482, 2.203], [3.23, 8.374, 3.911], [11.622, 8.526, 12.899], [11.463, 6.835, 5.393], [8.7, 5.79, 12.202], [9.853, 11.152, 1.44], [3.01, 1.103, 3.526], [1.138, 10.446, 10.78], [4.502, 9.509, 10.062], [2.036, 4.424, 1.407], [4.463, 4.729, 4.321], [8.244, 6.82, 2.729], [6.913, 10.856, 3.631], [5.726, 8.487, 0.985], [4.215, 2.473, 10.768]], "Si": [[8.875, 11.881, 3.427], [3.868, 7.603, 1.901], [11.649, 4.644, 5.933], [12.309, 11.25, 5.1], [6.074, 6.321, 8.333], [3.888, 0.811, 5.695], [4.093, 5.267, 2.188]]}}, "run_times": ["a learned potential's quench at 0.5 K/ps in LAMMPS, 4 melts to a run, 4 runs (400 atoms): 4,765 to 6,520 s each on 4 vCPUs (AMD EPYC, Intel Xeon).", "a learned potential's quench of 6 small cells in LAMMPS (78 atoms): 257 s on 4 vCPUs (AMD EPYC).", "r²SCAN-D3 relaxation, 6 runs (77 to 78 atoms): 80 to 381 s each on 16 vCPUs (AMD EPYC, Intel Xeon).", "r²SCAN-D3 single point, 6 runs (77 to 78 atoms): 9 to 17 s each on 16 vCPUs (AMD EPYC, Intel Xeon).", "HSE06 single point, 6 runs (77 to 78 atoms): 25 to 30 s each on 16 vCPUs (AMD EPYC)."]}